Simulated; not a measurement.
{"formula": "CuGa5S8", "space_group": "C2", "property": "Bader charges", "method": {"name": "r²SCAN, with Bader's analysis of the density", "program": "our DFT code", "known_error": "In our tests on over 100 crystals, our DFT code's and VASP's mean charges of an element differed by 0.01 e in the median, and by about 0.3 e at most, in perchlorates, where our DFT code's match a calculation with all the electrons."}, "notes": ["A Bader charge is not an oxidation state: in a salt it's usually smaller, and in an alloy it also counts how the atoms share the space.", "Our own script averages the atoms' charges, and gives any maximum of the density on a bond between two like atoms of a non-metal or metalloid to those atoms.", "The remaining notes are on the crystal's structure and ground state.", "r²SCAN puts Cu's and Ag's filled d levels too high, so such a compound's gap is typically 0.6 to 1.1 eV too narrow, and can close."], "structure": {"cell": {"a": 7.456, "b": 10.42, "c": 7.452, "beta": 90.22}, "sites": [["Cu", "2a", 0, 0, 0], ["Ga", "2a", 0, 0.5124, 0], ["Ga", "2b", 0, 0.5002, 0.5], ["Ga", "2b", 0, 0.9876, 0.5], ["Ga", "4c", 0.2368, 0.7505, 0.2433], ["S", "4c", 0.0011, 0.3717, 0.2482], ["S", "4c", 0.012, 0.8708, 0.7521], ["S", "4c", 0.2472, 0.1271, 0.4948], ["S", "4c", 0.2471, 0.1297, 0.006]], "relaxed_in": "r²SCAN", "starting_structure": "a guess, made by putting other elements into another crystal's structure, and relaxing or resizing it with learned potentials"}, "values": {"mean_charges_e": {"Cu": 0.54, "Ga": 1.3, "S": -0.88}, "mean_basin_volumes_Å3": {"Cu": 13.8, "Ga": 12.6, "S": 26.6}}, "ground_state": {"method": "r²SCAN", "program": "our DFT code", "energy_above_hull_meV_per_atom": 0, "magnetic_order": "none"}, "run_times": {"this_property": ["Our DFT code, r²SCAN single point with Bader charges (14 atoms, 128 k-points): 47 s on 4 vCPUs (AMD EPYC)."]}}